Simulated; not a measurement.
{"series": "Al clusters on monolayer WS₂", "what_changes": "the number of atoms", "about": "These values are gathered from the members' own records, and the series may have further members that aren't given here. A pair of members is compared in the methods that have both. The methods disagree on it if two put it in opposite orders, each by more than any stated margin, and it's otherwise too close to tell if one is within that margin. Signs are counted likewise. A percentage is null where the mean size is within the margin. Agreement between methods doesn't show that they're right.", "quantities": [{"quantity": "binding of the last atom, against a lone adatom, in eV", "methods_and_checks": ["Slab DFT in our DFT code, on the lowest flat and heaped clusters that a search with learned potentials and DFT found. Each semilocal method relaxed those, and any hybrid's or VASP's values are single points. A positive binding is a gain. One that breaks or much stretches a bond of the slab counts as reacted, and is used only where no other was found, or where most clusters react. A cluster is heaped if an atom sits on top of others, or stands over 1.2 Å above one and clearly further from the slab, so an upright one counts. Any other is called flat, and can be tilted, puckered or even three-dimensional. Either may be a saddle. This method missed our own marks against measurements. In r²SCAN+rVV10, dimers' binding on metals had a median error of 47% (0.09 eV; always guessing the measured median gives 34%), too strong in 6 of 14, with the right sign in 10 of 11 changes over 0.1 eV. Lone atoms' binding, nearly all on metals, had a median error of 26% (0.53 eV; always guessing the measured median gives 15%), too strong in 21 of 26, with the right sign in 48 of 62 changes over 0.1 eV. Whether the flat cluster of six is the lower gave the observed wetting in 50 of 59 pairs, and wrongly said 'wets' in 9 and 'does not wet' in 0, while guessing that metals alone are wetted gets 50. No nitride, silica or passivated face was among these. The search can miss a form's lowest cluster, and the slab, its mesh or a sheet's cell can be too small. A search of twice the effort from another seed, on 25 random pairs whose surface mostly stays intact, ended over 0.1 eV lower for 8 of 129 structures and as much higher for 1 (by at most 1.2 eV, or 11% of that one's binding against free atoms). It found 6 forms that the first hadn't, and missed 3. With a denser mesh (and a metal one layer thicker) or a wider sheet, the binding per atom of 12 clusters of four against free atoms moved by at most 0.09 eV (2%). Heaped less flat moved by at most 0.11 eV (10% of its mean size), but for one case whose new search missed the lowest heap, by 2.0 eV."], "members": [{"member": "2 atoms", "note": "Its own record lists doubts.", "r²SCAN+rVV10": 0.74, "PBEsol": 0.53, "rev-vdW-DF2": 0.52, "HSE06+D3(BJ)": 0.79}, {"member": "3 atoms", "note": "Its own record lists doubts.", "r²SCAN+rVV10": 1.31, "PBEsol": 1.15, "rev-vdW-DF2": 1.01}, {"member": "4 atoms", "note": "Its own record lists doubts.", "r²SCAN+rVV10": 1.79, "PBEsol": 1.83, "rev-vdW-DF2": 1.65}, {"member": "5 atoms", "note": "Its own record lists doubts.", "r²SCAN+rVV10": 1.33, "PBEsol": 1.22, "rev-vdW-DF2": 0.94}, {"member": "6 atoms", "note": "Its own record lists doubts.", "r²SCAN+rVV10": 2.18, "PBEsol": 2.14, "rev-vdW-DF2": 1.75}], "agreement": {"margin": 0.05, "all methods": {"on_each_member's_sign": {"agree": 5, "disagree": 0}, "on_each_pair's_order": {"agree": 9, "disagree": 1}}, "PBEsol against r²SCAN+rVV10": {"on_each_member's_sign": {"agree": 5, "disagree": 0}, "on_each_pair's_order": {"agree": 9, "disagree": 0, "too_close_to_tell": 1}, "mean_difference": -0.096, "mean_absolute_difference_as_percent_of_the_mean_size": 7.6, "mean_absolute_difference_in_changes_between_members_as_percent_of_their_mean_size": 18.5}, "rev-vdW-DF2 against r²SCAN+rVV10": {"on_each_member's_sign": {"agree": 5, "disagree": 0}, "on_each_pair's_order": {"agree": 9, "disagree": 0, "too_close_to_tell": 1}, "mean_difference": -0.296, "mean_absolute_difference_as_percent_of_the_mean_size": 20.1, "mean_absolute_difference_in_changes_between_members_as_percent_of_their_mean_size": 22.3}}}, {"quantity": "energy per atom over the bulk metal, in eV", "methods_and_checks": ["Slab DFT in our DFT code, on the lowest flat and heaped clusters that a search with learned potentials and DFT found. Each semilocal method relaxed those, and any hybrid's or VASP's values are single points. A positive binding is a gain. One that breaks or much stretches a bond of the slab counts as reacted, and is used only where no other was found, or where most clusters react. A cluster is heaped if an atom sits on top of others, or stands over 1.2 Å above one and clearly further from the slab, so an upright one counts. Any other is called flat, and can be tilted, puckered or even three-dimensional. Either may be a saddle. This method missed our own marks against measurements. In r²SCAN+rVV10, dimers' binding on metals had a median error of 47% (0.09 eV; always guessing the measured median gives 34%), too strong in 6 of 14, with the right sign in 10 of 11 changes over 0.1 eV. Lone atoms' binding, nearly all on metals, had a median error of 26% (0.53 eV; always guessing the measured median gives 15%), too strong in 21 of 26, with the right sign in 48 of 62 changes over 0.1 eV. Whether the flat cluster of six is the lower gave the observed wetting in 50 of 59 pairs, and wrongly said 'wets' in 9 and 'does not wet' in 0, while guessing that metals alone are wetted gets 50. No nitride, silica or passivated face was among these. The search can miss a form's lowest cluster, and the slab, its mesh or a sheet's cell can be too small. A search of twice the effort from another seed, on 25 random pairs whose surface mostly stays intact, ended over 0.1 eV lower for 8 of 129 structures and as much higher for 1 (by at most 1.2 eV, or 11% of that one's binding against free atoms). It found 6 forms that the first hadn't, and missed 3. With a denser mesh (and a metal one layer thicker) or a wider sheet, the binding per atom of 12 clusters of four against free atoms moved by at most 0.09 eV (2%). Heaped less flat moved by at most 0.11 eV (10% of its mean size), but for one case whose new search missed the lowest heap, by 2.0 eV."], "members": [{"member": "2 atoms", "note": "Its own record lists doubts.", "r²SCAN+rVV10": 2.27, "PBEsol": 2.22, "rev-vdW-DF2": 1.91}, {"member": "3 atoms", "note": "Its own record lists doubts.", "r²SCAN+rVV10": 1.96, "PBEsol": 1.93, "rev-vdW-DF2": 1.66}, {"member": "4 atoms", "note": "Its own record lists doubts.", "r²SCAN+rVV10": 1.68, "PBEsol": 1.61, "rev-vdW-DF2": 1.37}, {"member": "5 atoms", "note": "Its own record lists doubts.", "r²SCAN+rVV10": 1.61, "PBEsol": 1.54, "rev-vdW-DF2": 1.35}, {"member": "6 atoms", "note": "Its own record lists doubts.", "r²SCAN+rVV10": 1.42, "PBEsol": 1.34, "rev-vdW-DF2": 1.19}], "agreement": {"margin": 0.04, "all methods": {"on_each_member's_sign": {"agree": 5, "disagree": 0}, "on_each_pair's_order": {"agree": 9, "disagree": 0, "too_close_to_tell": 1}}, "PBEsol against r²SCAN+rVV10": {"on_each_member's_sign": {"agree": 5, "disagree": 0}, "on_each_pair's_order": {"agree": 10, "disagree": 0}, "mean_difference": -0.06, "mean_absolute_difference_as_percent_of_the_mean_size": 3.4, "mean_absolute_difference_in_changes_between_members_as_percent_of_their_mean_size": 5.9}, "rev-vdW-DF2 against r²SCAN+rVV10": {"on_each_member's_sign": {"agree": 5, "disagree": 0}, "on_each_pair's_order": {"agree": 9, "disagree": 0, "too_close_to_tell": 1}, "mean_difference": -0.292, "mean_absolute_difference_as_percent_of_the_mean_size": 16.3, "mean_absolute_difference_in_changes_between_members_as_percent_of_their_mean_size": 15.1}}}, {"quantity": "heaped less flat, for the whole cluster (positive if flat is lower), in eV", "methods_and_checks": ["Slab DFT in our DFT code, on the lowest flat and heaped clusters that a search with learned potentials and DFT found. Each semilocal method relaxed those, and any hybrid's or VASP's values are single points. A positive binding is a gain. One that breaks or much stretches a bond of the slab counts as reacted, and is used only where no other was found, or where most clusters react. A cluster is heaped if an atom sits on top of others, or stands over 1.2 Å above one and clearly further from the slab, so an upright one counts. Any other is called flat, and can be tilted, puckered or even three-dimensional. Either may be a saddle. This method missed our own marks against measurements. In r²SCAN+rVV10, dimers' binding on metals had a median error of 47% (0.09 eV; always guessing the measured median gives 34%), too strong in 6 of 14, with the right sign in 10 of 11 changes over 0.1 eV. Lone atoms' binding, nearly all on metals, had a median error of 26% (0.53 eV; always guessing the measured median gives 15%), too strong in 21 of 26, with the right sign in 48 of 62 changes over 0.1 eV. Whether the flat cluster of six is the lower gave the observed wetting in 50 of 59 pairs, and wrongly said 'wets' in 9 and 'does not wet' in 0, while guessing that metals alone are wetted gets 50. No nitride, silica or passivated face was among these. The search can miss a form's lowest cluster, and the slab, its mesh or a sheet's cell can be too small. A search of twice the effort from another seed, on 25 random pairs whose surface mostly stays intact, ended over 0.1 eV lower for 8 of 129 structures and as much higher for 1 (by at most 1.2 eV, or 11% of that one's binding against free atoms). It found 6 forms that the first hadn't, and missed 3. With a denser mesh (and a metal one layer thicker) or a wider sheet, the binding per atom of 12 clusters of four against free atoms moved by at most 0.09 eV (2%). Heaped less flat moved by at most 0.11 eV (10% of its mean size), but for one case whose new search missed the lowest heap, by 2.0 eV."], "members": [{"member": "3 atoms", "note": "Its own record lists doubts.", "r²SCAN+rVV10": 0.21, "PBEsol": 0.2, "rev-vdW-DF2": 0.28}, {"member": "4 atoms", "note": "Its own record lists doubts.", "r²SCAN+rVV10": 0.6, "PBEsol": 0.66, "rev-vdW-DF2": 0.68, "HSE06+D3(BJ)": 0.73, "r²SCAN+rVV10 in VASP": 0.6}, {"member": "5 atoms", "note": "Its own record lists doubts.", "r²SCAN+rVV10": 0.01, "PBEsol": -0.21, "rev-vdW-DF2": -0.02}, {"member": "6 atoms", "note": "Its own record lists doubts.", "r²SCAN+rVV10": -0.77, "PBEsol": -1.07, "rev-vdW-DF2": -0.63, "HSE06+D3(BJ)": -0.59}], "agreement": {"margin": 0.05, "all methods": {"on_each_member's_sign": {"agree": 3, "disagree": 0, "too_close_to_tell": 1}, "on_each_pair's_order": {"agree": 6, "disagree": 0}}, "PBEsol against r²SCAN+rVV10": {"on_each_member's_sign": {"agree": 3, "disagree": 0, "too_close_to_tell": 1}, "on_each_pair's_order": {"agree": 6, "disagree": 0}, "mean_difference": -0.117, "mean_absolute_difference_as_percent_of_the_mean_size": 37.1, "mean_absolute_difference_in_changes_between_members_as_percent_of_their_mean_size": 29.9}, "rev-vdW-DF2 against r²SCAN+rVV10": {"on_each_member's_sign": {"agree": 3, "disagree": 0, "too_close_to_tell": 1}, "on_each_pair's_order": {"agree": 6, "disagree": 0}, "mean_difference": 0.065, "mean_absolute_difference_as_percent_of_the_mean_size": 20.1, "mean_absolute_difference_in_changes_between_members_as_percent_of_their_mean_size": 12.1}, "HSE06+D3(BJ) against r²SCAN+rVV10": {"on_each_member's_sign": {"agree": 2, "disagree": 0}, "on_each_pair's_order": {"agree": 1, "disagree": 0}, "mean_difference": 0.155, "mean_absolute_difference_as_percent_of_the_mean_size": 22.6, "mean_absolute_difference_in_changes_between_members_as_percent_of_their_mean_size": 3.6}}}]}